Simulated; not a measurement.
{"formula": "Na2SbO(OH)5", "space_group": "P-1", "property": "band gap", "method": {"name": "HSE06, without phonons or spin–orbit coupling, but for the values that name the coupling", "program": "dft", "known_error": "In our tests on crystals other than halides to which it gave 4 to 6 eV, HSE06 missed 14 measured band gaps by 0.4 eV on average, nearly always too narrow, and 28 edges of absorption by as much, either way."}, "notes": ["The change that spin–orbit coupling makes to the gap is from HSE06 made self-consistent with it.", "Coordinates of k are in the reciprocal axes of the conventional cell."], "structure": {"cell": {"a": 5.116, "b": 6.099, "c": 8.855, "alpha": 84.32, "beta": 73.31, "gamma": 84.12}, "sites": [["Na", "2i", 0.1872, 0.2076, 0.4425], ["Na", "2i", 0.2695, 0.6879, 0.9507], ["Sb", "2i", 0.4767, 0.2411, 0.7337], ["O", "2i", 0.2003, 0.4305, 0.648], ["O", "2i", 0.2237, 0.2948, 0.9469], ["O", "2i", 0.2654, 0.9769, 0.7427], ["O", "2i", 0.2813, 0.9405, 0.1499], ["O", "2i", 0.288, 0.8177, 0.4724], ["O", "2i", 0.3483, 0.4873, 0.2453], ["H", "2i", 0.0838, 0.95, 0.2052], ["H", "2i", 0.1498, 0.5271, 0.2672], ["H", "2i", 0.2607, 0.173, 0.0213], ["H", "2i", 0.2658, 0.5686, 0.5847], ["H", "2i", 0.3002, 0.9165, 0.6375]], "relaxed_in": "r²SCAN", "starting_structure": "a guess, made by putting other elements into another crystal's structure, and relaxing or resizing it with learned potentials"}, "values": {"band_gap_eV": 5.27, "gap_type": "indirect", "valence_top_at": "zone-boundary point k = (0, 0.5, 0.5)", "conduction_bottom_at": "Γ", "least_direct_gap_eV": 5.39, "least_direct_gap_at": "Γ", "band_gap_with_spin_orbit_eV": 5.27, "least_direct_gap_with_spin_orbit_eV": 5.39}, "ground_state": {"method": "r²SCAN", "program": "dft", "energy_above_hull_meV_per_atom": 0, "band_gap_eV": 4.13, "band_gap_with_spin_orbit_eV": 4.13, "magnetic_order": "none"}, "run_times": {"this_property": ["HSE06 single point with band energies, 2 runs (28 atoms): 19 s (18 k-points, bands at 2 k-points) and 27 s (24 k-points, bands at 5 k-points) on 16 vCPUs (Intel Xeon).", "HSE06+SOC single point with band energies (28 atoms, 18 k-points, bands at 2 k-points): 3.6 min on 16 vCPUs (Intel Xeon).", "Together these used 70 vCPU-minutes."]}}